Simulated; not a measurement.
{"subject": "Segregation of Cl to the Σ5 (210)[001] symmetric tilt boundary of Cu (fcc)", "series": ["Guests at the Σ5 (210)[001] symmetric tilt boundary of Cu (fcc), in which the guest changes", "Cl at the grain boundaries of Cu (fcc), in which the boundary changes", "Cl at the Σ5 (210)[001] symmetric tilt boundary of fcc metals, in which the host changes"], "method": "Plane-wave PAW r²SCAN, at a cutoff of 450 eV, with no spin–orbit coupling, zero-point energy or entropy. The periodic cell has 180 sites and one guest for every 0.86 nm² of the boundary, 8.8 Å from its images. Its size is fixed, and its second boundary, whose atoms are held, is 12.3 Å away. The learned potential PET-MAD proposed forms at the boundary from 47 starts. r²SCAN relaxed 8 of those forms, mostly the likeliest to be lowest. The perfect crystal, in a cell of 108 sites, was searched likewise. The starts had the guest both on sites and in holes, and an atom that it replaces goes to the perfect crystal. A guest beside a vacancy wasn't tried, and a large one may lie lower there. Relaxations ran to 0.015 eV/Å, looser than the program's default, on 4 k-points with a Gaussian smearing of 0.25 eV. Each energy is a single point on 27 k-points, at a smearing of 0.15 eV, with a search for lower electronic states, extrapolated to no smearing. In those the program solves a few k-points and interpolates to the rest, which isn't its default, and the search's trials take a coarser mesh. The other cells' meshes are about as dense. The other methods are such single points on r²SCAN's lowest structures, scaled to their own volume of Cu: PBEsol (390 eV, lengths × 0.9964) and RPBE (390 eV, lengths × 1.0269). Neighbours are an element's atoms up to 1.25 times as far as its nearest. A segregation energy is a form's energy less that of the guest's lowest form in the perfect crystal, so a negative one means that the boundary binds it. Whether the guest would dissolve or precipitate isn't tested.", "known_errors": "In our tests on 14 cases in metals, twice the area moved the lowest segregation energy by 0.04 eV on average (6% of the mean size, and at most 0.20 eV), and the change in the work of separation by 0.05 eV on average (5% of the mean size, and at most 0.39 eV). Harder searches on other potentials found a form over 0.05 eV lower, in the bulk or at the boundary, in none of 40 random cases, and on the faces in 1 of 40.", "lab_check": "This sort missed its lab check, of segregation energies in metals. Differences between guests' enthalpies in one metal were off by 0.43 eV, or 139% of their measured size. The median of three of our higher-energy boundaries stood for a polycrystal. Ours is the lowest site's energy at 0 K, while a measurement is made hot, and averages over many sites.", "clean_boundary": {"method": "r²SCAN", "crystal": "fcc", "sigma": 5, "disorientation_deg": 36.87, "energy_J_m2": 0.999, "excess_volume_A": 0.35, "work_of_separation_J_m2": 2.86, "roomiest_hole_radius_A": 2.02, "roomiest_hole_radius_in_the_bulk_A": 1.79, "repeat_in_coincidence_cells": 1, "found_by": "A search of 1,082 trials on interatomic potentials, ranked by the learned PET-MAD, varied the grains' slide, the boundary's number of atoms and its repeat, at the crystal's composition. r²SCAN relaxed the lowest candidates, and this is the lowest of those that ended soundly, or the simplest that ties with it."}, "in_the_perfect_crystal": [{"form": "in place of Cu", "r²SCAN": {"site_without_the_guest": {"neighbours": "12 Cu at a mean 2.53 Å", "Voronoi_volume_A3": 11.4}, "guest_to_neighbours_A": {"Cu": [2.61, 2.61, 2.61, 2.61, 2.61, 2.61, 2.61, 2.61, 2.61, 2.61, 2.61, 2.62]}, "guest_Voronoi_volume_A3": 12.6, "largest_move_of_the_host_A": 0.09, "guest_Bader_charge_e": -0.61}}], "at_the_boundary": [{"form": "in place of Cu, 1.1 Å from the plane", "such_places_per_nm2": 13.99, "r²SCAN": {"site_without_the_guest": {"neighbours": "10 Cu at a mean 2.49 Å", "Voronoi_volume_A3": 11.8}, "guest_off_that_site_A": 0.5, "guest_to_neighbours_A": {"Cu": [2.2, 2.37, 2.37, 2.5, 2.54]}, "guest_Voronoi_volume_A3": 13.9, "largest_move_of_the_host_A": 0.32, "guest_Bader_charge_e": -0.62, "segregation_energy_eV": -1.2}}, {"form": "in place of Cu, on the plane (the roomiest site)", "such_places_per_nm2": 7.0, "r²SCAN": {"site_without_the_guest": {"neighbours": "12 Cu at a mean 2.63 Å", "Voronoi_volume_A3": 13.3}, "guest_off_that_site_A": 0.59, "guest_to_neighbours_A": {"Cu": [2.37, 2.38, 2.53, 2.53, 2.69, 2.69, 2.94, 2.94, 2.96, 2.96]}, "guest_Voronoi_volume_A3": 14.8, "largest_move_of_the_host_A": 0.19, "guest_Bader_charge_e": -0.59, "segregation_energy_eV": -0.92}}, {"form": "in place of Cu, 0.9 Å from the plane", "such_places_per_nm2": 13.99, "r²SCAN": {"site_without_the_guest": {"neighbours": "11 Cu at a mean 2.55 Å", "Voronoi_volume_A3": 12.5}, "guest_off_that_site_A": 0.75, "guest_to_neighbours_A": {"Cu": [2.4, 2.41, 2.47, 2.48, 2.48, 2.74, 2.93, 2.94]}, "guest_Voronoi_volume_A3": 14.3, "largest_move_of_the_host_A": 0.2, "guest_Bader_charge_e": -0.59, "segregation_energy_eV": -0.8}}, {"form": "near a site of Cu, whose atom it has pushed into a hole, on the plane", "such_places_per_nm2": 7.0, "r²SCAN": {"site_without_the_guest": {"neighbours": "12 Cu at a mean 2.63 Å", "Voronoi_volume_A3": 13.3}, "guest_off_that_site_A": 0.88, "guest_to_neighbours_A": {"Cu": [2.29, 2.29, 2.4, 2.4, 2.52]}, "guest_Voronoi_volume_A3": 14.1, "largest_move_of_the_host_but_for_the_pushed_atom_A": 0.27, "guest_Bader_charge_e": -0.6, "segregation_energy_eV": -0.72}}, {"form": "near a site of Cu, whose atom it has pushed into a hole, 0.9 Å from the plane", "such_places_per_nm2": 13.99, "r²SCAN": {"site_without_the_guest": {"neighbours": "10 Cu at a mean 2.49 Å", "Voronoi_volume_A3": 11.8}, "guest_off_that_site_A": 0.65, "guest_to_neighbours_A": {"Cu": [2.25, 2.35, 2.37, 2.45, 2.46, 2.58, 2.81]}, "guest_Voronoi_volume_A3": 13.3, "largest_move_of_the_host_but_for_the_pushed_atom_A": 0.42, "guest_Bader_charge_e": -0.62, "segregation_energy_eV": -0.69}}, {"form": "on a site of Cu, whose atom it has pushed into a hole, 1.1 Å from the plane", "such_places_per_nm2": 13.99, "r²SCAN": {"site_without_the_guest": {"neighbours": "10 Cu at a mean 2.49 Å", "Voronoi_volume_A3": 11.8}, "guest_to_neighbours_A": {"Cu": [2.22, 2.38, 2.45, 2.52, 2.57, 2.62, 2.69, 2.75]}, "guest_Voronoi_volume_A3": 13.5, "largest_move_of_the_host_but_for_the_pushed_atom_A": 0.37, "guest_Bader_charge_e": -0.62, "segregation_energy_eV": -0.69}}], "lowest_form": {"segregation_energy_eV": {"r²SCAN": -1.2, "PBEsol": -1.08, "RPBE": -1.03}, "agreement": "The methods agree on the sign. In r²SCAN, PBEsol and RPBE the boundary binds the guest. They span 0.17 eV, or 14% of the largest."}, "cohesion": {"method": "The cell is parted at the weakest cut that was found for the clean boundary (others may be as weak) by 13 Å of vacuum, with a dipole correction, and relaxed. The change in the work of separation is the guest's energy on the faces less that in its lowest form at the boundary (Rice and Wang's measure), so a positive one strengthens it and a negative one embrittles it. This is ideal brittle parting, with no plasticity, and it matters only as far as the guest gathers there. r²SCAN relaxed 3 of the potential's forms on the faces.", "lab_check": "This sort passed its lab check, of the sign of a guest's effect on cohesion in metals. Most of those measurements are loose, and the size of the change is unchecked.", "with_the_guest_in_its_lowest_form_on_or_just_under_either_face": {"form": "added, 1.6 Å beyond the outermost plane of a face", "r²SCAN": {"guest_to_neighbours_A": {"Cu": [2.33, 2.33, 2.47]}, "largest_move_of_the_host_A": 0.11, "guest_Bader_charge_e": -0.58, "change_in_work_function_eV": 0.25, "segregation_energy_eV": -4.16}, "change_in_work_of_separation_eV_per_guest": {"r²SCAN": -2.95, "PBEsol": -2.82, "RPBE": -2.7}, "at_this_coverage": {"r²SCAN": {"J_m2": -0.55, "percent_of_the_clean_work": -19.3}}, "agreement": "The methods agree on the sign. In r²SCAN, PBEsol and RPBE it lowers the work of separation of the boundary. They span 0.25 eV, or 8% of the largest."}, "with_the_guest_left_where_that_cut_finds_it": {"form": "1.5 Å beyond the outermost plane of a face, with one Cu site left empty 4.7 Å away", "r²SCAN": {"site_without_the_guest": {"neighbours": "6 Cu at a mean 2.46 Å"}, "guest_off_that_site_A": 4.72, "guest_to_neighbours_A": {"Cu": [2.33, 2.33, 2.49]}, "largest_move_of_the_host_A": 0.09, "guest_Bader_charge_e": -0.58, "change_in_work_function_eV": 0.26, "segregation_energy_eV": -4.12}, "change_in_work_of_separation_eV_per_guest": {"r²SCAN": -2.92, "PBEsol": -2.79, "RPBE": -2.68}, "at_this_coverage": {"r²SCAN": {"J_m2": -0.55, "percent_of_the_clean_work": -19.1}}, "agreement": "The methods agree on the sign. In r²SCAN, PBEsol and RPBE it lowers the work of this parting, which isn't the easiest. They span 0.24 eV, or 8% of the largest."}}, "structure": {"about": "The lowest form at the boundary, relaxed in r²SCAN, in Å, from the guest outwards. The boundary is normal to z.", "cell": [[10.727, 0.0, 0.0], [3.576, 7.995, 0.0], [0.0, 0.0, 24.686]], "atoms": "Cl 0.00 0.00 0.00; Cu 0.00 -0.65 2.11; Cu 1.89 1.18 -0.81; Cu -1.90 1.16 -0.82; Cu -0.01 2.30 0.99; Cu -0.01 0.31 -2.53; Cu 1.80 -1.33 -1.65; Cu -1.81 -1.37 -1.62; Cu 0.03 -2.89 -0.75; Cu -1.89 -2.20 1.00; Cu 1.91 -2.22 1.00; Cu -0.01 2.73 -1.66; Cu 1.77 1.07 2.67; Cu -1.79 1.06 2.66; Cu 3.60 -0.50 -0.19; Cu -3.61 -0.52 -0.19; Cu 0.00 -2.11 -3.22; Cu 1.83 3.55 -0.19; Cu 0.03 -2.99 2.66; Cu -1.85 3.54 -0.20; Cu 3.55 -0.53 2.09; Cu 1.79 1.89 -3.24; Cu -1.80 1.89 -3.24; Cu -3.56 -0.55 2.08; Cu -3.59 1.90 0.96; Cu 3.59 1.91 0.96; Cu -1.80 -1.41 3.52; Cu 1.79 -1.38 3.54; Cu -0.01 0.25 4.34; Cu -3.59 0.29 -2.47; Cu 3.59 0.29 -2.48; Cu -0.01 2.63 3.53; Cu -1.80 -0.52 -4.03; Cu 1.78 -0.52 -4.04; Cu 1.83 3.47 2.10; Cu -1.86 3.47 2.09; Cu 3.55 -2.88 -0.79; Cu -3.59 -2.91 -0.74; Cu -1.77 -3.69 -2.48; Cu 3.61 2.67 -1.65; Cu 1.78 -3.69 -2.47; Cu -3.61 2.68 -1.66; Cu 0.00 1.09 -4.87; Cu -3.58 -2.13 -3.23; Cu 3.57 -2.12 -3.25; Cu 0.00 3.49 -4.05; Cu 3.57 -2.94 2.71; Cu -3.61 -2.98 2.66; Cu 5.36 1.10 -0.75; Cu 0.00 -2.16 5.12; Cu -3.58 0.24 4.36; Cu 3.57 0.25 4.37; Cu 3.59 2.60 3.54; Cu -3.59 2.60 3.55; Cu 1.78 1.83 5.12; Cu -1.79 1.84 5.13; Cu -5.37 -1.35 -1.65; Cu -0.01 -1.32 -5.63; Cu -5.40 -2.07 0.96; Cu 1.78 -2.91 -4.87; Cu -1.79 -2.92 -4.86; Cu -1.79 -3.75 4.38; Cu 1.79 -3.75 4.38; Cu 5.37 1.03 2.63; Cu -3.58 1.08 -4.86; Cu 3.57 1.08 -4.86; Cu -1.79 -0.56 5.92; Cu 1.78 -0.56 5.93; Cu 5.37 3.51 -0.18; Cu 3.58 3.48 -4.06; Cu -3.59 3.48 -4.06; Cu -1.79 2.68 -5.64; Cu 1.79 2.68 -5.64; Cu 5.36 1.88 -3.25; Cu -5.37 -1.38 3.52; Cu -3.58 -2.17 5.12; Cu 3.57 -2.16 5.14; Cu -1.79 0.28 -6.44; Cu 1.78 0.28 -6.44; Cu 5.38 3.43 2.10; Cu -5.36 -0.52 -4.05; Cu -3.57 -1.32 -5.63; Cu 3.57 -1.32 -5.64; Cu 0.00 1.05 6.73; Cu 0.00 3.44 5.93; Cu -5.38 -3.69 -2.49; Cu 0.00 -3.71 -6.45; Cu 0.00 1.88 -7.26; Cu -1.79 -2.95 6.74; Cu 1.78 -2.95 6.74; Cu 0.00 -1.35 7.51; Cu 5.36 1.82 5.13; Cu 3.57 1.05 6.74; Cu -3.58 1.04 6.74; Cu 3.57 3.43 5.93; Cu -3.58 3.44 5.94; Cu -1.79 -2.12 -7.26; Cu 1.78 -2.11 -7.26; Cu -5.37 -2.91 -4.86; Cu -5.37 -3.74 4.38; Cu -5.36 -0.56 5.93; Cu -0.01 -0.54 -8.01; Cu 1.78 2.65 7.51; Cu -1.79 2.65 7.52; Cu 5.36 2.68 -5.64; Cu 3.57 -3.71 -6.45; Cu -3.58 -3.71 -6.45; Cu 3.57 1.88 -7.26; Cu -3.58 1.88 -7.26; Cu 5.36 0.28 -6.45; Cu -3.58 -1.35 7.51; Cu 3.57 -1.35 7.52; Cu -1.79 0.26 8.33; Cu 1.78 0.26 8.33; Cu 3.57 -0.53 -8.01; Cu -3.58 -0.54 -8.01; Cu 1.79 3.46 -8.01; Cu -1.79 3.46 -8.01; Cu 1.79 1.10 -8.84; Cu -1.79 1.10 -8.85; Cu -5.36 -2.95 6.75; Cu 0.00 -3.74 8.33; Cu -5.36 -2.12 -7.26; Cu 0.00 -2.89 -8.85; Cu 0.00 1.86 9.13; Cu 1.79 -2.13 9.14; Cu -1.79 -2.13 9.14; Cu 5.36 2.65 7.52; Cu 3.57 -3.74 8.33; Cu -3.58 -3.74 8.33; Cu 0.00 -0.55 9.89; Cu 5.36 0.26 8.33; Cu 3.57 -2.89 -8.85; Cu -3.58 -2.89 -8.85; Cu 3.57 1.86 9.13; Cu 1.79 -1.33 -9.73; Cu -1.79 -1.33 -9.73; Cu -3.58 1.86 9.14; Cu 0.00 2.66 -9.73; Cu 5.36 3.46 -8.01; Cu 0.00 0.25 -10.27; Cu 5.36 1.10 -8.85; Cu -3.58 -0.55 9.89; Cu 3.57 -0.55 9.89; Cu 1.79 3.45 9.89; Cu -1.79 3.45 9.88; Cu 3.57 2.66 -9.73; Cu -3.58 2.66 -9.73; Cu -5.36 -2.13 9.14; Cu 3.57 0.25 -10.27; Cu -3.58 0.25 -10.27; Cu -1.79 1.09 10.72; Cu 1.79 1.10 10.73; Cu 1.79 -3.74 -10.27; Cu -1.79 -3.74 -10.27; Cu 0.00 -2.90 10.73; Cu -5.37 -1.33 -9.73; Cu 0.00 -2.20 -11.40; Cu 3.57 -2.90 10.73; Cu -3.58 -2.90 10.73; Cu 1.79 1.80 -11.40; Cu -1.79 1.80 -11.40; Cu 5.36 3.45 9.88; Cu 1.79 -1.33 11.61; Cu -1.79 -1.33 11.61; Cu 0.00 2.66 11.61; Cu 5.36 1.09 10.72; Cu 0.00 0.25 12.15; Cu 3.57 -2.20 -11.40; Cu -3.58 -2.20 -11.40; Cu -5.36 -3.74 -10.27; Cu 3.57 2.66 11.61; Cu -3.58 2.66 11.61; Cu 3.57 0.25 12.15; Cu -3.58 0.25 12.15; Cu 5.36 1.80 -11.40; Cu 1.79 -3.74 12.15; Cu -1.79 -3.74 12.15; Cu -5.37 -1.33 11.61; Cu -5.36 -3.74 12.15"}, "run_times": ["relaxations with the learned potential PET-MAD, which propose the guest's sites, 3 runs (108 to 180 atoms): 149 to 531 s each on 16 vCPUs (AMD EPYC).", "r²SCAN relaxation, 5 runs (108 to 180 atoms): 95 to 320 s each on 8 vCPUs (AMD EPYC).", "r²SCAN single point, with a search for lower electronic states, in the DFT code (108 atoms): 354 s on 16 vCPUs (AMD EPYC).", "r²SCAN single point, with a search for lower electronic states, in the DFT code, 6 runs (108 to 181 atoms): 31 to 83 s each on one H200.", "PBEsol stresses of the perfect crystal, for its lattice, in the DFT code (1 atoms): 4 s on 16 vCPUs (AMD EPYC).", "PBEsol single point, with a search for lower electronic states, in the DFT code, 2 runs (108 atoms): 428 to 451 s each on 8 vCPUs (AMD EPYC).", "RPBE stresses of the perfect crystal, for its lattice, in the DFT code (1 atoms): 5 s on 16 vCPUs (AMD EPYC).", "RPBE single point, with a search for lower electronic states, in the DFT code, 2 runs (108 atoms): 426 to 662 s each on 8 vCPUs (AMD EPYC).", "r²SCAN relaxation, 11 runs (180 to 181 atoms): 11 to 21 s each on one H200.", "r²SCAN relaxation, 4 runs (180 to 181 atoms): 13 to 17 s each on one H100.", "r²SCAN single point, with a search for lower electronic states, in the DFT code, 5 runs (180 to 181 atoms): 60 to 94 s each on one H100.", "PBEsol single point, with a search for lower electronic states, in the DFT code, 3 runs (180 atoms): 30 to 41 s each on one H100.", "RPBE single point, with a search for lower electronic states, in the DFT code, 4 runs (180 to 181 atoms): 29 to 40 s each on one H200.", "RPBE single point, with a search for lower electronic states, in the DFT code (180 atoms): 33 s on one H100.", "PBEsol single point, with a search for lower electronic states, in the DFT code, 2 runs (180 to 181 atoms): 36 to 45 s each on one H200."]}